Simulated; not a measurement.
{"formula": "Rb2LiZnF6", "space_group": "R-3m", "property": "plasma frequency and Fermi velocity", "method": {"name": "r²SCAN", "program": "The DFT code and BoltzTraP2 26.3.1", "known_error": "In our tests on 28 metals, its plasma frequencies missed the measured ones by 13% in the median and were mostly too high, most of all in the magnets Fe and FeSn, at 1.7 and 2.6 times the measured."}, "notes": ["BoltzTraP2 interpolated the bands from 213 irreducible k-points. The sums over the Fermi surface are at 300 K, without spin–orbit coupling. The plasma frequency is Drude's, unscreened. All electrons are taken to have one mean free path λ, which isn't calculated. Correlations that make electrons heavier are left out.", "These are the figures of the magnetic order that is given, and can change much with that order.", "The remaining notes are on the crystal's structure and ground state.", "Without a U, r²SCAN can turn an insulating oxide or halide with moments into a metal.", "r²SCAN can give a metal moments that are too large, or that the real one lacks, and can choose the wrong order."], "caution": "The crystal's structure or ground state is in some doubt; see the notes after the results.", "values": {"plasma_frequency_eV": 0.54, "rms_fermi_velocity_1e5_m_per_s": 0.44, "resistivity_times_mean_free_path_1e-16_ohm_m2": 81.8, "lowest_plasma_frequency_eV": 0.25, "highest_plasma_frequency_eV": 0.63, "resistivity_times_mean_free_path_along_best_axis_1e-16_ohm_m2": 60.7, "resistivity_times_mean_free_path_along_worst_axis_1e-16_ohm_m2": 268, "spin_polarisation_of_current_percent": -100}, "structure": {"cell": {"a": 5.835, "c": 28.654}, "sites": [["Rb", "6c", 0, 0, 0.1256], ["Rb", "6c", 0, 0, 0.287], ["Li", "6c", 0, 0, 0.4047], ["Zn", "3a", 0, 0, 0], ["Zn", "3b", 0, 0, 0.5], ["F", "18h", 0.1499, 0.8501, 0.4589], ["F", "18h", 0.1607, 0.8393, 0.039]], "relaxed_in": "r²SCAN", "starting_structure": "a guess, made by putting other elements into another crystal's structure, and relaxing or resizing it with learned potentials"}, "ground_state": {"method": "r²SCAN", "program": "dft", "energy_above_hull_meV_per_atom": 7, "magnetic_order": "ferromagnetic", "kind_of_order_is_decided_in_this_method": false}, "notes_on_the_results": {"notes": ["The plasma frequency is 0.63 eV in the ab plane and 0.25 along c, with a root mean square of 0.54.", "The resistivity times λ is 60.7 × 10⁻¹⁶ Ω m² in the ab plane and 268 along c, with a harmonic mean of 81.8.", "The mean plasma frequency is 0.00 eV for the majority spin and 0.54 eV for the minority spin, which add in squares. In these sums the two spins have 0.00 and 0.81 states per eV and atom. With one relaxation time, the current's spin polarisation is 100%, in favour of the minority spin.", "The remaining notes are on the crystal's structure and ground state.", "The magnetic order is undecided, since the lowest states are too close to rank with confidence.", "The Zn ions lie on a symmetry axis and, by a rough count from the net moment, may have their d level partly filled. Uniform strains that split it led to no clearly lower state, but no run started from a Jahn–Teller distortion that alternates from ion to ion. So r²SCAN could have missed a gap that needs such a distortion, or an order of the orbitals or charges."]}, "run_times": {"this_property": ["r²SCAN single point with band energies, 5 runs (20 atoms, 392 k-points, spin-polarised): from 27 s (bands at 35 k-points) to 1.8 min (bands at 320 k-points) on 16 vCPUs (Intel Xeon), summing to 6.3 min.", "BoltzTraP2, band interpolation and Boltzmann transport, 3 runs (20 atoms, 5 bands): from 3 s (35 irreducible k-points) to 4 s (213 irreducible k-points) on 4 vCPUs (AMD EPYC), summing to 10 s.", "Together these used 1.7 vCPU-hours."]}}